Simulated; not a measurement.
{"series": "Defects between the sites in zinc-blende BN, at the charge -1", "what_changes": "the guest", "about": "These values are gathered from the members' own records, and the series may have further members that aren't given here. A pair of members is compared in the methods that have both. The methods disagree on it if two put it in opposite orders, each by more than any stated margin, and it's otherwise too close to tell if one is within that margin. Signs are counted likewise. A percentage is null where the mean size is within the margin. Agreement between methods doesn't show that they're right.", "quantities": [{"quantity": "the relaxation volume with the Fermi level tied to the valence band's edge, in Å³", "methods_and_checks": ["Plane-wave PAW DFT, from supercells' stresses, with each method on its own lattice. Against measurements, and as a share of their mean size, HSE06 missed the volumes of 12 dopants in Si, Ge, GaAs and diamond by 20% on average, the pressure shifts of 16 levels in Si, Ge, GaAs and InP by 19%, and the traceless dipoles of 6 defects in Si and diamond by 26%, with every clear sign right. Most of those levels' shifts are largely the band's own. No other host was checked, and so no oxide or nitride."], "members": [{"member": "an interstitial H", "HSE06": 4.6, "DD-r²SCAN": 4.6, "r²SCAN": 4.7}, {"member": "an interstitial N", "HSE06": 11.4, "DD-r²SCAN": 11.5, "r²SCAN": 11.7}], "agreement": {"margin": 0.7, "all methods": {"on_each_member's_sign": {"agree": 2, "disagree": 0}, "on_each_pair's_order": {"agree": 1, "disagree": 0}}, "DD-r²SCAN against HSE06": {"on_each_member's_sign": {"agree": 2, "disagree": 0}, "on_each_pair's_order": {"agree": 1, "disagree": 0}, "mean_difference": 0.05, "mean_absolute_difference_as_percent_of_the_mean_size": 0.6, "mean_absolute_difference_in_changes_between_members_as_percent_of_their_mean_size": 1.5}, "r²SCAN against HSE06": {"on_each_member's_sign": {"agree": 2, "disagree": 0}, "on_each_pair's_order": {"agree": 1, "disagree": 0}, "mean_difference": 0.2, "mean_absolute_difference_as_percent_of_the_mean_size": 2.5, "mean_absolute_difference_in_changes_between_members_as_percent_of_their_mean_size": 2.9}}}]}